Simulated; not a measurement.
{"series": "Competing phases: perovskite ATiO₃ with 4 La for A and 4 Ga for Ti in 8 formula units, with its cations in a quasi-random order, stress-free", "what_changes": "A", "about": "These values are gathered from the members' own records, and the series may have further members that aren't given here. A pair of members is compared in the methods that have both. The methods disagree on it if two put it in opposite orders, each by more than any stated margin, and it's otherwise too close to tell if one is within that margin. Signs are counted likewise. A percentage is null where the mean size is within the margin. Agreement between methods doesn't show that they're right.", "quantities": [{"quantity": "its energy over the compounds into which it could split, in meV per formula unit", "methods_and_checks": ["DFT in VASP at 0 K, in small ordered cells, from structures that the learned potential PET-MAD proposed. Each functional has its own relaxations, but for HSE06, which is on the r²SCAN+rVV10 structures. For such cells it has no check against measurements. A doped cell is one arrangement in one shape of cell, either of which can decide the sign of a change."], "members": [{"member": "Ba", "note": "As the cell repeats, its added La and Ga atoms form an endless network of sites under 4 Å apart.", "r²SCAN+rVV10": 49.3, "PBEsol": 55.4, "LDA": 40.2, "HSE06": 59.6}, {"member": "Ca", "note": "As the cell repeats, its added La and Ga atoms form an endless network of sites under 4 Å apart. ", "r²SCAN+rVV10": 40.9, "PBEsol": 23.5, "LDA": 34.2, "HSE06": 21.8}, {"member": "Sr", "note": "As the cell repeats, its added La and Ga atoms form an endless network of sites under 4 Å apart.", "r²SCAN+rVV10": 15.6, "PBEsol": 12.3, "LDA": 5.3, "HSE06": 21.4}], "agreement": {"margin": 1.5, "all methods": {"on_each_member's_sign": {"agree": 3, "disagree": 0}, "on_each_pair's_order": {"agree": 2, "disagree": 0, "too_close_to_tell": 1}}, "PBEsol against r²SCAN+rVV10": {"on_each_member's_sign": {"agree": 3, "disagree": 0}, "on_each_pair's_order": {"agree": 3, "disagree": 0}, "mean_difference": -4.87, "mean_absolute_difference_as_percent_of_the_mean_size": 25.3, "mean_absolute_difference_in_changes_between_members_as_percent_of_their_mean_size": 69.7}, "LDA against r²SCAN+rVV10": {"on_each_member's_sign": {"agree": 3, "disagree": 0}, "on_each_pair's_order": {"agree": 3, "disagree": 0}, "mean_difference": -8.7, "mean_absolute_difference_as_percent_of_the_mean_size": 24.7, "mean_absolute_difference_in_changes_between_members_as_percent_of_their_mean_size": 10.7}, "HSE06 against r²SCAN+rVV10": {"on_each_member's_sign": {"agree": 3, "disagree": 0}, "on_each_pair's_order": {"agree": 2, "disagree": 0, "too_close_to_tell": 1}, "mean_difference": -1.0, "mean_absolute_difference_as_percent_of_the_mean_size": 33.3, "mean_absolute_difference_in_changes_between_members_as_percent_of_their_mean_size": 87.2}}}]}